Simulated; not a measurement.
{"subject": "Segregation of Sc to the Σ3 (110) twist boundary of Mo (bcc)", "series": ["Guests at the Σ3 (110) twist boundary of Mo (bcc), in which the guest changes", "Sc at the grain boundaries of Mo (bcc), in which the boundary changes", "Sc at the Σ3 (110) twist boundary of bcc metals, in which the host changes"], "method": "Plane-wave PAW r²SCAN, at a cutoff of 450 eV, with no spin–orbit coupling, zero-point energy or entropy. The periodic cell has 156 sites and one guest for every 0.84 nm² of the boundary, 9.5 Å from its images. Its size is fixed, and its second boundary, whose atoms are held, is 15.6 Å away. The learned potential PET-MAD proposed forms at the boundary from 27 starts. r²SCAN relaxed 9 of those forms, mostly the likeliest to be lowest. The perfect crystal, in a cell of 128 sites, was searched likewise. The starts had the guest both on sites and in holes, and an atom that it replaces goes to the perfect crystal. The boundary has more symmetry than the whole cell, so some of the forms that were relaxed may be near copies. Only the lowest of any that match is listed. A guest beside a vacancy wasn't tried, and a large one may lie lower there. Relaxations ran to 0.015 eV/Å, looser than the program's default, on 4 k-points with a Gaussian smearing of 0.25 eV. Each energy is a single point on 23 k-points, at a smearing of 0.15 eV, with a search for lower electronic states, extrapolated to no smearing. In those the program solves a few k-points and interpolates to the rest, which isn't its default, and the search's trials take a coarser mesh. The other cells' meshes are about as dense. The other methods are such single points on r²SCAN's lowest structures, scaled to their own volume of Mo: PBEsol (300 eV, lengths × 0.9932) and RPBE (300 eV, lengths × 1.008). Neighbours are an element's atoms up to 1.25 times as far as its nearest. A segregation energy is a form's energy less that of the guest's lowest form in the perfect crystal, so a negative one means that the boundary binds it. Whether the guest would dissolve or precipitate isn't tested.", "known_errors": "In our tests on 14 cases in metals, twice the area moved the lowest segregation energy by 0.04 eV on average (6% of the mean size, and at most 0.20 eV), and the change in the work of separation by 0.05 eV on average (5% of the mean size, and at most 0.39 eV). Harder searches on other potentials found a form over 0.05 eV lower, in the bulk or at the boundary, in none of 40 random cases, and on the faces in 1 of 40.", "lab_check": "This sort missed its lab check, of segregation energies in metals. Differences between guests' enthalpies in one metal were off by 0.43 eV, or 139% of their measured size. The median of three of our higher-energy boundaries stood for a polycrystal. Ours is the lowest site's energy at 0 K, while a measurement is made hot, and averages over many sites.", "clean_boundary": {"method": "r²SCAN", "crystal": "bcc", "sigma": 3, "disorientation_deg": 60.0, "energy_J_m2": 0.673, "excess_volume_A": 0.07, "work_of_separation_J_m2": 5.39, "roomiest_hole_radius_A": 1.93, "roomiest_hole_radius_in_the_bulk_A": 1.76, "repeat_in_coincidence_cells": 1, "found_by": "A search of 2,604 trials on interatomic potentials, ranked by the learned PET-MAD, varied the grains' slide, the boundary's number of atoms and its repeat, at the crystal's composition. r²SCAN relaxed the lowest candidates, and this is the lowest of those that ended soundly, or the simplest that ties with it."}, "in_the_perfect_crystal": [{"form": "in place of Mo", "r²SCAN": {"site_without_the_guest": {"neighbours": "14 Mo at a mean 2.91 Å", "Voronoi_volume_A3": 15.6}, "guest_to_neighbours_A": {"Mo": [2.78, 2.78, 2.78, 2.78, 2.78, 2.78, 2.78, 2.78, 3.15, 3.15, 3.15, 3.15, 3.15, 3.15]}, "guest_Voronoi_volume_A3": 16.3, "largest_move_of_the_host_A": 0.05, "guest_Bader_charge_e": 1.36}}], "at_the_boundary": [{"form": "in place of Mo, 1.1 Å from the plane (the roomiest site)", "r²SCAN": {"site_without_the_guest": {"neighbours": "14 Mo at a mean 2.93 Å", "Voronoi_volume_A3": 16.1}, "guest_to_neighbours_A": {"Mo": [2.78, 2.79, 2.79, 2.8, 2.81, 2.81, 2.82, 2.84, 3.13, 3.15, 3.17, 3.17, 3.2, 3.23]}, "guest_Voronoi_volume_A3": 16.8, "largest_move_of_the_host_A": 0.07, "guest_Bader_charge_e": 1.37, "segregation_energy_eV": 0.12}}, {"form": "in place of Mo, 1.2 Å from the plane", "r²SCAN": {"site_without_the_guest": {"neighbours": "13 Mo at a mean 2.89 Å", "Voronoi_volume_A3": 15.8}, "guest_to_neighbours_A": {"Mo": [2.72, 2.75, 2.76, 2.76, 2.82, 2.83, 2.84, 2.89, 3.08, 3.09, 3.12, 3.19, 3.2]}, "guest_Voronoi_volume_A3": 16.7, "largest_move_of_the_host_A": 0.14, "guest_Bader_charge_e": 1.36, "segregation_energy_eV": 0.13}}, {"form": "in place of Mo, 3.4 Å from the plane (the tightest site)", "r²SCAN": {"site_without_the_guest": {"neighbours": "14 Mo at a mean 2.91 Å", "Voronoi_volume_A3": 15.6}, "guest_to_neighbours_A": {"Mo": [2.76, 2.77, 2.77, 2.78, 2.78, 2.79, 2.79, 2.82, 3.14, 3.14, 3.14, 3.15, 3.15, 3.16]}, "guest_Voronoi_volume_A3": 16.3, "largest_move_of_the_host_A": 0.07, "guest_Bader_charge_e": 1.36, "segregation_energy_eV": 0.15}}], "lowest_form": {"segregation_energy_eV": {"r²SCAN": 0.12, "PBEsol": 0.15, "RPBE": 0.12}, "agreement": "The methods agree on the sign. In r²SCAN, PBEsol and RPBE the guest prefers the bulk. They span 0.03 eV, or 20% of the largest."}, "cohesion": {"method": "The cell is parted at the weakest cut that was found for the clean boundary (others may be as weak) by 13 Å of vacuum, with a dipole correction, and relaxed. The change in the work of separation is the guest's energy on the faces less that in its lowest form at the boundary (Rice and Wang's measure), so a positive one strengthens it and a negative one embrittles it. This is ideal brittle parting, with no plasticity, and it matters only as far as the guest gathers there. r²SCAN relaxed 1 of the potential's forms on the faces.", "lab_check": "This sort passed its lab check, of the sign of a guest's effect on cohesion in metals. Most of those measurements are loose, and the size of the change is unchecked.", "with_the_guest_in_its_lowest_form_on_or_just_under_either_face": {"form": "in place of Mo, 0.4 Å beyond the outermost plane of a face", "r²SCAN": {"site_without_the_guest": {"neighbours": "10 Mo at a mean 2.87 Å"}, "guest_off_that_site_A": 0.41, "guest_to_neighbours_A": {"Mo": [2.86, 2.86, 2.88, 2.88, 2.98, 2.98, 3.18, 3.18, 3.32, 3.32]}, "largest_move_of_the_host_A": 0.12, "guest_Bader_charge_e": 1.35, "change_in_work_function_eV": -0.12, "segregation_energy_eV": -1.09}, "change_in_work_of_separation_eV_per_guest": {"r²SCAN": -1.21, "PBEsol": -1.22, "RPBE": -1.13}, "at_this_coverage": {"r²SCAN": {"J_m2": -0.23, "percent_of_the_clean_work": -4.3}}, "agreement": "The methods agree on the sign. In r²SCAN, PBEsol and RPBE it lowers the work of separation of the boundary. They span 0.09 eV, or 7% of the largest."}, "with_the_guest_left_where_that_cut_finds_it": "the same form"}, "structure": {"about": "The lowest form at the boundary, relaxed in r²SCAN, in Å, from the guest outwards. The boundary is normal to z.", "cell": [[7.718, 5.457, 0.0], [-7.718, 5.457, 0.0], [-1.294, -1.03, 29.101]], "atoms": "Sc 0.00 0.00 0.00; Mo -2.63 -0.92 -0.08; Mo 0.00 -2.79 -0.01; Mo 1.30 0.85 2.31; Mo 0.00 2.80 -0.02; Mo 1.30 -0.90 -2.32; Mo 2.63 0.99 -0.08; Mo -1.30 0.94 -2.32; Mo -1.30 -1.00 2.32; Mo 2.58 -1.77 -0.08; Mo -1.28 1.74 2.30; Mo -2.57 1.84 -0.08; Mo -1.29 -1.79 -2.28; Mo 1.29 1.84 -2.28; Mo 1.28 -1.89 2.29; Mo 1.28 3.58 2.28; Mo -3.87 -0.04 2.23; Mo 3.87 -0.05 2.23; Mo 1.28 -3.62 -2.28; Mo -3.86 0.03 -2.30; Mo 3.86 0.03 -2.30; Mo 0.00 -0.07 4.50; Mo -1.28 3.67 -2.28; Mo 0.00 0.02 -4.51; Mo -1.28 -3.73 2.29; Mo -1.28 4.47 2.30; Mo -3.86 2.68 2.23; Mo 5.13 -0.90 -0.08; Mo -5.13 0.96 -0.08; Mo 0.00 2.67 4.50; Mo 3.86 -2.70 -2.29; Mo -3.86 -2.77 2.23; Mo -2.58 0.86 4.49; Mo 0.00 -2.71 -4.51; Mo 2.58 -0.98 4.49; Mo 3.86 2.76 -2.31; Mo -2.57 -0.90 -4.52; Mo 1.29 4.58 -2.29; Mo 0.01 2.76 -4.51; Mo 2.58 0.94 -4.52; Mo 0.01 -2.80 4.50; Mo -5.12 -1.75 -0.08; Mo 5.13 1.82 -0.08; Mo 2.57 1.75 4.47; Mo 0.00 -5.45 -0.02; Mo 2.57 -1.79 -4.50; Mo -2.57 -1.88 4.48; Mo -2.57 1.84 -4.50; Mo -2.57 3.58 4.49; Mo 2.57 3.66 -4.51; Mo 5.14 0.85 4.49; Mo -6.44 0.84 2.29; Mo 1.29 0.85 6.71; Mo 6.43 0.93 -2.29; Mo -5.14 -0.98 4.49; Mo -1.28 -0.97 6.71; Mo 5.15 -0.89 -4.51; Mo -5.14 0.94 -4.51; Mo 1.29 -0.89 -6.74; Mo -1.28 0.93 -6.74; Mo -5.14 1.75 4.49; Mo -1.29 1.76 6.71; Mo 1.29 -1.88 6.71; Mo 5.15 1.84 -4.51; Mo -1.28 -1.80 -6.74; Mo 1.29 1.84 -6.74; Mo 1.29 3.58 6.71; Mo 3.86 -0.06 6.70; Mo -3.86 -0.06 6.70; Mo 1.29 -3.62 -6.74; Mo -3.85 0.02 -6.74; Mo 3.86 0.02 -6.74; Mo -1.29 -3.70 6.71; Mo -1.28 3.66 -6.73; Mo -1.29 4.48 6.71; Mo -3.86 2.67 6.71; Mo -3.86 -2.79 6.71; Mo -3.85 2.75 -6.75; Mo 3.86 2.75 -6.74; Mo 1.29 4.57 -6.74; Mo -7.71 -0.07 4.50; Mo 0.00 -0.06 8.93; Mo 7.72 0.02 -4.51; Mo 0.01 0.02 -8.97; Mo 0.00 2.67 8.94; Mo -6.43 0.85 6.71; Mo -2.57 0.85 8.94; Mo 2.57 -0.97 8.94; Mo 0.00 -2.78 8.94; Mo 6.44 0.93 -6.74; Mo -2.56 -0.90 -8.97; Mo 0.01 -2.71 -8.97; Mo 2.58 0.93 -8.97; Mo 0.01 2.74 -8.97; Mo 2.58 1.76 8.94; Mo -2.58 -1.88 8.93; Mo 2.58 -1.80 -8.97; Mo -2.57 1.83 -8.97; Mo -2.58 3.58 8.93; Mo 2.58 3.66 -8.97; Mo 5.14 0.85 8.94; Mo -5.14 -0.97 8.94; Mo -5.14 0.93 -8.97; Mo 5.15 -0.89 -8.97; Mo -5.14 1.76 8.94; Mo 5.15 1.83 -8.97; Mo 0.01 5.47 -8.97; Mo -1.29 -0.96 11.15; Mo 1.29 0.85 11.16; Mo 1.29 -0.90 -11.19; Mo -1.28 0.93 -11.19; Mo -1.29 1.77 11.14; Mo 1.29 -1.88 11.16; Mo -1.28 -1.80 -11.19; Mo 1.29 1.83 -11.19; Mo 1.29 3.58 11.16; Mo -7.71 -0.06 8.93; Mo 3.86 -0.05 11.16; Mo -3.86 -0.05 11.16; Mo -1.29 -3.69 11.14; Mo -3.85 0.01 -11.18; Mo 3.87 0.01 -11.18; Mo 1.29 -3.63 -11.19; Mo -1.28 3.66 -11.19; Mo -1.29 4.49 11.15; Mo -3.86 2.68 11.16; Mo -3.86 -2.78 11.16; Mo -3.85 2.74 -11.18; Mo 3.87 2.74 -11.18; Mo 1.29 4.56 -11.19; Mo -6.43 0.85 11.16; Mo 6.44 0.93 -11.19; Mo -0.01 -0.04 13.35; Mo 0.01 0.02 -13.46; Mo -0.01 2.69 13.35; Mo -2.56 0.85 13.35; Mo -0.01 -2.76 13.35; Mo -2.58 -0.92 -13.38; Mo 2.59 0.93 -13.39; Mo 2.57 -0.97 13.42; Mo 0.01 -2.70 -13.46; Mo -2.56 -1.88 13.35; Mo 0.01 2.75 -13.46; Mo -2.58 1.81 -13.38; Mo 2.59 -1.80 -13.39; Mo 2.57 1.76 13.42; Mo -2.56 3.58 13.35; Mo 2.59 3.66 -13.39; Mo 5.15 0.85 13.35; Mo 5.14 -0.92 -13.38; Mo -5.13 0.93 -13.39; Mo -5.14 -0.97 13.42; Mo -0.01 -5.49 13.35; Mo 5.14 1.81 -13.38; Mo -5.14 1.75 13.42; Mo 0.01 5.48 -13.46"}, "run_times": ["relaxations with the learned potential PET-MAD, which propose the guest's sites, 3 runs (128 to 156 atoms): 58 to 136 s each on 16 vCPUs (AMD EPYC, Intel Xeon).", "r²SCAN relaxation, 15 runs (128 to 156 atoms): 177 to 1,985 s each on 8 vCPUs (AMD EPYC, Intel Xeon).", "r²SCAN single point, with a search for lower electronic states, in the DFT code, 9 runs (128 to 156 atoms): 340 to 2,015 s each on 16 vCPUs (AMD EPYC, AMD EPYC 9755, Intel Xeon).", "r²SCAN single point, with a search for lower electronic states, in the DFT code, 2 runs (128 to 156 atoms): 33 to 82 s each on one H200.", "PBEsol stresses of the perfect crystal, for its lattice, in the DFT code (1 atoms): 5 s on 16 vCPUs (AMD EPYC).", "PBEsol single point, with a search for lower electronic states, in the DFT code, 3 runs (128 to 156 atoms): 25 to 29 s each on one H200.", "PBEsol single point, with a search for lower electronic states, in the DFT code (128 atoms): 144 s on 16 vCPUs (AMD EPYC).", "RPBE stresses of the perfect crystal, for its lattice, in the DFT code (1 atoms): 4 s on 16 vCPUs (AMD EPYC).", "RPBE single point, with a search for lower electronic states, in the DFT code, 3 runs (128 to 156 atoms): 20 to 30 s each on one H200.", "RPBE single point, with a search for lower electronic states, in the DFT code (128 atoms): 100 s on 16 vCPUs (AMD EPYC).", "PBEsol single point, with a search for lower electronic states, in the DFT code, 2 runs (156 atoms): 27 to 36 s each on one H100.", "RPBE single point, with a search for lower electronic states, in the DFT code, 2 runs (156 atoms): 30 to 36 s each on one H100.", "r²SCAN relaxation (156 atoms): 14 s on one H200.", "r²SCAN relaxation, 2 runs (156 atoms): 18 to 19 s each on one H100.", "r²SCAN single point, with a search for lower electronic states, in the DFT code (156 atoms): 107 s on one H100."]}